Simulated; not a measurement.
{"formula": "Ag9GaS6", "space_group": "P1", "property": "band gap", "method": {"name": "HSE06, without phonons or spin–orbit coupling, but for the values that name the coupling", "program": "dft", "known_error": "In our tests on 80 compounds of Cu or Ag, HSE06 missed the measured gap by 0.35 eV on average, and was usually too narrow."}, "notes": ["HSE06's band edges were sought on its k-mesh, at points where the ground state's bands lie at or near their edges, and where its own levels pointed to a narrower gap. So a place that symmetry doesn't fix is usually taken from those bands, and is only rough.", "Coordinates of k are in the reciprocal axes of the conventional cell."], "values": {"band_gap_eV": 0.89, "gap_type": "indirect, but nearly direct", "valence_top_at": "near k = (0.03, −0.04, 0.03)", "conduction_bottom_at": "Γ", "least_direct_gap_eV": 0.91, "least_direct_gap_at": "Γ", "band_gap_with_spin_orbit_eV": 0.87}, "structure": {"cell": {"a": 7.569, "b": 7.614, "c": 7.651, "alpha": 89.96, "beta": 60.43, "gamma": 60.32}, "sites": [["Ag", "1a", 0, 0, 0], ["Ag", "1a", 0.0283, 0.1967, 0.6112], ["Ag", "1a", 0.2842, 0.7417, 0.5503], ["Ag", "1a", 0.3285, 0.9634, 0.1316], ["Ag", "1a", 0.4809, 0.5061, 0.0033], ["Ag", "1a", 0.5205, 0.9855, 0.5415], ["Ag", "1a", 0.6091, 0.344, 0.5738], ["Ag", "1a", 0.6783, 0.0521, 0.8531], ["Ag", "1a", 0.9305, 0.6208, 0.5372], ["Ga", "1a", 0.9487, 0.5071, 0.0472], ["S", "1a", 0.1801, 0.3894, 0.6857], ["S", "1a", 0.2066, 0.3651, 0.154], ["S", "1a", 0.4657, 0.7339, 0.7658], ["S", "1a", 0.6931, 0.3978, 0.1918], ["S", "1a", 0.7125, 0.8688, 0.1458], ["S", "1a", 0.9751, 0.9537, 0.4579]], "relaxed_in": "r²SCAN", "starting_structure": "a guess, made by putting other elements into another crystal's structure, and relaxing or resizing it with learned potentials"}, "ground_state": {"method": "r²SCAN", "program": "dft", "energy_above_hull_meV_per_atom": 0, "band_gap_eV": 0.38, "magnetic_order": "none"}, "notes_on_the_results": {"notes": ["At their nearest, the two edges' k-points lie 0.06 Å⁻¹ apart.", "The gap with spin–orbit coupling is HSE06's, less the 0.02 eV that the coupling takes from the gap in r²SCAN on this structure."]}, "run_times": {"this_property": ["HSE06 single point with band energies (16 atoms, 60 k-points, bands at 7 k-points): 75 s on 32 vCPUs (AMD EPYC).", "HSE06 single point (16 atoms, 60 k-points): 2.8 min on 32 vCPUs (AMD EPYC).", "r²SCAN+SOC single point with band energies (16 atoms, 48 k-points, with a search for the band edges over many further k-points): 2.4 min on 16 vCPUs (AMD EPYC).", "Together these used 2.8 vCPU-hours.", "Of these, the runs added for a study of the band edges with spin–orbit coupling (methods run: r²SCAN+SOC) used 39 vCPU-minutes.", "A calculation may also rest on runs that weren't added for it."]}}